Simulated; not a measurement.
{"material": "P2/c GdTaO₄(010) on I4₁/amd HfSiO₄(110)", "family": "junctions of semiconductors and insulators", "design": {"substrate": "HfSiO4", "film": "GdTaO4", "fit": 1}, "method": "One abrupt interface between two stoichiometric slabs in vacuum, at 0 K, with the film strained to the substrate. Indices are on the axes of each space group's standard setting. Each crystal was relaxed beforehand in r²SCAN+rVV10 in VASP. The learned potential PET-MAD ranked its faces and endings, and with D3 chose the arrangement, and but for magnetic metals and some other magnets set the film's thinning and inner displacements and each slab's far face, which DFT holds as they are. r²SCAN+rVV10 in our DFT code (PAW, 480 eV, dipole correction) relaxed up to 6 Å on each side of the interface, and the same atoms of each slab alone, for up to three pairs of endings. The values are those of the pair with the highest work of separation less the cost of its two cuts, which is the potential's less what the bare slabs gain in DFT. Band edges are those of the unstrained bulk crystals in HSE06, plus any spin–orbit shift from r²SCAN in VASP, lined up by the atoms' potentials in each slab's middle, and followed to the interface along any field there.", "check_against_measurements": {"summary": "The valence offsets were compared with published measurements on 103 pairs, whatever face was measured, and the conduction offsets on 40, many of them derived from measured gaps. They were 0.91 and 0.93 eV off (root mean square). Half of the valence offsets were within 0.38 eV, but 19 missed by over 1 eV, and the worst by 3.9 eV. Sorted afterwards, those with a face that is said to be made neutral by a partly filled plane, or with a warning of a field, did no better than predicting no change, and those with a gap of over 6 eV were about 1.2 eV off. The work and the dipole are unchecked. About a fifth of the library was added after this comparison: most of its magnets, ordered alloys and semimetals, every crystal of over 24 atoms, and those with Pr, Nd or a noble gas.", "properties": {"valence offset": {"bar": "missed, with a mean error in a change of 0.92 eV, against a bar of 0.35 and 1.76 for predicting no change", "least_change_taken_as_resolved": "0.95 eV"}, "conduction offset": {"bar": "missed, with a mean error in a change of 0.70 eV, against a bar of 0.35 and 1.42 for predicting no change", "least_change_taken_as_resolved": "0.95 eV"}}}, "known_limit": "Where our DFT code holds a lanthanide's 4f shell in the core, it uses pslibrary's PAW files with an added f projector. That projector was set by agreement with VASP, so a repeat in VASP isn't wholly independent.", "warnings": ["The 4f electrons of Gd are held in the core, as for a trivalent atom, by pslibrary's PAW files with an added f projector that was set by agreement with VASP.", "Nothing tests how far the two crystals would react in time, or whether this interface could be grown. Other faces, endings or oxygen contents can give very different values."], "substrate": {"formula": "HfSiO4", "space_group": "I4_1/amd", "lattice_lengths_A": [6.557, 6.557, 5.963], "face": "(110)", "cells_in_the_ending": 1, "outer_planes_before_relaxing": "O₂, HfSi at 0.9 Å, O₂ at 1.7 Å, O₂ at 2.3 Å", "on_the_relaxed_bare_face": "each element's outermost atom lies at a depth of 0.0 Å for O, 0.8 Å for Si and 1.0 Å for Hf", "hse06_gap_eV": 7.29, "r2scan_rvv10_gap_without_spin_orbit_coupling_eV": 6.06, "spin_orbit_coupling_included": true, "bare_ionisation_energy_eV": 9.47, "bare_electron_affinity_eV": 2.18}, "film": {"formula": "GdTaO4", "space_group": "P2/c", "lattice_lengths_A": [5.141, 5.462, 5.326], "face": "(010)", "cells_in_the_ending": 1, "outer_planes_before_relaxing": "O₂, Gd at 0.8 Å, Ta at 1.2 Å, O₂ at 1.9 Å", "on_the_relaxed_bare_face": "each element's outermost atom lies at a depth of 0.0 Å for O, 0.9 Å for Gd and 1.1 Å for Ta", "note": "The lattice lengths are the unstrained crystal's, and the bare levels the strained film's.", "hse06_gap_eV": 5.6, "r2scan_rvv10_gap_without_spin_orbit_coupling_eV": 4.54, "spin_orbit_coupling_included": true, "bare_ionisation_energy_eV": 8.44, "bare_electron_affinity_eV": 2.83}, "fit": "2 cells of GdTaO₄(010) on 2 of HfSiO₄(110), with [001] along [1-1-1], in 55.3 Å² and 192 atoms; the film is strained by +3.9% and −2.1% in the plane and −0.7% along its normal", "values": {"valence_offset_eV": 0.57, "conduction_offset_eV": -1.12, "work_of_separation_J_per_m2": 1.26, "shortest_distance_across_A": 2.05, "interface_dipole_eV": -0.47, "alignment": "straddling (type I), with the lower conduction edge in GdTaO₄ and the higher valence edge in GdTaO₄"}, "standard_errors": {}, "definitions": {"valence_offset_eV": "The film's valence edge less the substrate's.", "conduction_offset_eV": "The film's conduction edge less the substrate's.", "work_of_separation_J_per_m2": "The energy to part the interface into two relaxed slabs, with the film still strained.", "shortest_distance_across_A": "The shortest distance between an atom of the substrate and one of the film.", "interface_dipole_eV": "How far joining raises the film's levels against the substrate's, from where a common vacuum level puts them."}, "search": ["the learned potential PET-MAD, with D3's dispersion, relaxed 32 placings, and has a work of separation of 1.32 J/m² for this one", "HfSiO₄ ends, before relaxing and in one cell of its face, in O₂, HfSi at 0.9 Å, O₂ at 1.7 Å, O₂ at 2.3 Å", "GdTaO₄ ends, before relaxing and in one cell of its face, in O₂, Gd at 0.8 Å, Ta at 1.2 Å, O₂ at 1.9 Å", "the potential has no spin, and was given Y in place of Gd"], "other_endings": [], "bonding": "shortest distance across 2.05 Å (O–Hf, the film's atom first); contacts within 1.17 times their covalent radii and 0.7 Å of both atoms' shortest: O–Hf 7.2 per nm² at 2.05–2.56 Å, Ta–O 3.6 per nm² at 2.23–2.27 Å, Gd–O 5.4 per nm² at 2.28–2.47 Å, Gd–Si 1.8 per nm² at 2.91 Å", "structure": {"cell_A": [[5.512, 0.0, 0.0], [0.937, 10.03, 0.0], [0.0, 0.0, 53.76]], "symbols": "O O Hf Si O O O O Hf Si O O O O Hf Si O O O O Hf Si O O O O Hf Si O O O O Hf Si O O O O Hf Si O O O O Hf Si O O O O Hf Si O O O O Hf Si O O O O Hf Si O O O O Hf Si O O O O Hf Si O O O O Hf Si O O O O Hf Si O O O O Hf Si O O O O Gd Ta O O O O Ta Gd O O O O Gd Ta O O O O Ta Gd O O O O Gd Ta O O O O Ta Gd O O O O Gd Ta O O O O Ta Gd O O O O Gd Ta O O O O Ta Gd O O O O Gd Ta O O O O Ta Gd O O O O Gd Ta O O O O Ta Gd O O O O Gd Ta O O O O Ta Gd O O", "substrate_atoms": 96, "positions_from_the_learned_potential_A": [[4.17, 1.08, 7.1], [4.59, 3.93, 7.09], [3.69, 10.03, 8.15], [4.37, 2.51, 7.89], [3.02, 2.21, 8.84], [5.7, 2.81, 8.86], [1.32, 0.43, 9.53], [1.9, 4.59, 9.54], [1.61, 2.51, 10.35], [5.51, 0.0, 10.39], [5.38, 1.36, 11.24], [3.36, 3.65, 11.24], [0.61, 3.65, 11.83], [2.62, 1.36, 11.83], [4.37, 2.51, 12.7], [2.76, -0.0, 12.7], [4.68, 4.57, 13.55], [4.06, 0.44, 13.55], [2.92, 2.95, 14.16], [0.31, 2.07, 14.16], [5.51, -0.0, 15.01], [1.61, 2.51, 15.01], [1.47, 3.88, 15.87], [1.75, 1.14, 15.87], [4.51, 1.14, 16.48], [4.23, 3.88, 16.48], [2.76, -0.0, 17.33], [4.37, 2.51, 17.33], [3.06, 2.07, 18.19], [5.67, 2.95, 18.19], [1.3, 0.44, 18.79], [1.92, 4.57, 18.79], [1.61, 2.51, 19.65], [5.51, -0.0, 19.65], [5.37, 1.38, 20.48], [3.37, 3.63, 20.47], [0.64, 3.68, 21.09], [2.59, 1.32, 21.07], [4.36, 2.5, 21.9], [3.66, 10.02, 21.99], [4.68, 4.56, 22.78], [4.02, 0.47, 22.81], [2.86, 2.91, 23.27], [0.25, 2.14, 23.35], [5.4, 0.12, 24.31], [1.58, 2.5, 24.18], [1.73, 3.75, 25.22], [1.54, 1.2, 25.14], [1.88, 6.09, 7.1], [2.3, 8.94, 7.09], [5.98, 5.01, 8.15], [2.08, 7.52, 7.89], [0.73, 7.23, 8.84], [3.42, 7.83, 8.86], [4.54, 5.44, 9.53], [5.12, 9.61, 9.54], [4.84, 7.52, 10.35], [3.22, 5.02, 10.39], [3.09, 6.38, 11.24], [1.07, 8.67, 11.24], [3.83, 8.67, 11.83], [5.84, 6.38, 11.83], [2.08, 7.52, 12.7], [5.98, 5.02, 12.7], [2.39, 9.59, 13.55], [1.77, 5.46, 13.55], [6.14, 7.96, 14.16], [3.53, 7.08, 14.16], [3.22, 5.02, 15.01], [4.84, 7.52, 15.01], [4.7, 8.89, 15.87], [4.98, 6.15, 15.87], [2.22, 6.15, 16.48], [1.94, 8.89, 16.48], [5.98, 5.02, 17.33], [2.08, 7.52, 17.33], [0.78, 7.08, 18.19], [3.38, 7.96, 18.19], [4.53, 5.46, 18.79], [5.15, 9.59, 18.79], [4.84, 7.52, 19.65], [3.22, 5.02, 19.65], [3.09, 6.36, 20.55], [1.08, 8.68, 20.54], [3.82, 8.62, 21.18], [5.87, 6.42, 21.15], [2.09, 7.54, 22.07], [0.48, 5.03, 21.97], [2.37, 9.6, 22.88], [1.75, 5.48, 22.89], [6.15, 8.04, 23.57], [3.67, 6.93, 23.66], [3.27, 4.86, 24.25], [4.92, 7.54, 24.56], [4.47, 8.94, 25.25], [5.57, 6.53, 25.66], [3.46, 8.85, 46.67], [0.43, 0.95, 46.67], [4.93, 7.41, 45.71], [2.41, 9.92, 45.6], [1.07, 8.68, 44.83], [2.82, 1.12, 44.83], [5.58, 1.07, 44.03], [3.82, 8.73, 44.03], [5.17, 9.91, 43.3], [2.18, 7.4, 43.01], [3.47, 1.12, 42.15], [5.94, 8.68, 42.14], [3.15, 8.68, 41.3], [0.75, 1.12, 41.3], [4.94, 7.4, 40.46], [2.42, 9.91, 40.11], [1.06, 8.72, 39.34], [2.83, 1.07, 39.34], [5.59, 1.08, 38.72], [3.82, 8.72, 38.72], [5.17, 9.91, 37.95], [2.18, 7.4, 37.6], [3.5, 1.12, 36.75], [5.91, 8.68, 36.75], [3.15, 8.68, 35.88], [0.75, 1.12, 35.88], [4.94, 7.4, 35.03], [2.42, 9.91, 34.69], [1.06, 8.72, 33.92], [2.83, 1.07, 33.92], [5.59, 1.08, 33.29], [3.82, 8.72, 33.29], [5.17, 9.91, 32.53], [2.18, 7.4, 32.18], [3.5, 1.12, 31.33], [5.91, 8.68, 31.33], [3.09, 8.66, 30.48], [0.83, 1.13, 30.49], [4.89, 7.42, 29.7], [2.41, 9.91, 29.25], [0.93, 8.75, 28.61], [2.96, 1.02, 28.46], [0.17, 1.07, 28.02], [3.74, 8.7, 27.87], [5.21, 9.88, 27.09], [1.94, 7.38, 26.99], [4.18, 1.21, 25.85], [1.25, 9.2, 26.1], [2.99, 3.84, 46.67], [0.9, 5.96, 46.67], [4.47, 2.39, 45.71], [1.94, 4.9, 45.6], [0.6, 3.66, 44.83], [3.29, 6.13, 44.83], [6.05, 6.08, 44.03], [3.36, 3.71, 44.03], [4.7, 4.9, 43.3], [1.71, 2.39, 43.01], [3.94, 6.13, 42.15], [5.47, 3.66, 42.14], [2.68, 3.66, 41.3], [1.21, 6.14, 41.3], [4.47, 2.39, 40.46], [1.95, 4.9, 40.11], [0.6, 3.71, 39.34], [3.3, 6.09, 39.34], [6.06, 6.09, 38.72], [3.35, 3.7, 38.72], [4.71, 4.9, 37.95], [1.71, 2.39, 37.6], [3.97, 6.13, 36.75], [5.44, 3.66, 36.75], [2.68, 3.66, 35.88], [1.21, 6.14, 35.88], [4.47, 2.39, 35.03], [1.95, 4.9, 34.69], [0.6, 3.71, 33.92], [3.3, 6.09, 33.92], [6.06, 6.09, 33.29], [3.35, 3.7, 33.29], [4.71, 4.9, 32.53], [1.71, 2.39, 32.18], [3.97, 6.13, 31.33], [5.44, 3.66, 31.33], [2.63, 3.63, 30.47], [1.22, 6.11, 30.56], [4.51, 2.4, 29.63], [1.9, 4.9, 29.31], [0.57, 3.73, 28.38], [3.25, 6.12, 28.58], [5.95, 6.11, 28.09], [3.36, 3.75, 27.97], [4.55, 5.08, 27.07], [1.8, 2.38, 27.05], [3.11, 5.87, 26.04], [4.65, 3.99, 25.6]], "relaxed_positions_A": [[4.17, 1.08, 7.1], [4.59, 3.93, 7.09], [3.69, 10.03, 8.15], [4.37, 2.51, 7.89], [3.02, 2.21, 8.84], [5.7, 2.81, 8.86], [1.32, 0.43, 9.53], [1.9, 4.59, 9.54], [1.61, 2.51, 10.35], [5.51, 0.0, 10.39], [5.38, 1.36, 11.24], [3.36, 3.65, 11.24], [0.61, 3.65, 11.83], [2.62, 1.36, 11.83], [4.37, 2.51, 12.7], [2.76, 0.0, 12.7], [4.68, 4.57, 13.55], [4.06, 0.44, 13.55], [2.92, 2.95, 14.16], [0.31, 2.07, 14.16], [5.51, 0.0, 15.01], [1.61, 2.51, 15.01], [1.47, 3.88, 15.87], [1.75, 1.14, 15.87], [4.51, 1.14, 16.48], [4.23, 3.88, 16.48], [2.76, 0.0, 17.33], [4.37, 2.51, 17.33], [3.06, 2.07, 18.19], [5.67, 2.95, 18.19], [1.3, 0.44, 18.79], [1.92, 4.57, 18.79], [1.61, 2.51, 19.65], [5.51, 0.0, 19.65], [5.36, 1.38, 20.48], [3.37, 3.63, 20.47], [0.64, 3.68, 21.08], [2.59, 1.32, 21.06], [4.35, 2.5, 21.9], [3.66, 10.02, 21.98], [4.67, 4.56, 22.77], [4.02, 0.47, 22.81], [2.84, 2.9, 23.26], [0.23, 2.15, 23.35], [5.42, 0.09, 24.28], [1.56, 2.52, 24.18], [1.73, 3.76, 25.22], [1.5, 1.2, 25.11], [1.88, 6.09, 7.1], [2.3, 8.94, 7.09], [5.98, 5.01, 8.15], [2.08, 7.52, 7.89], [0.73, 7.23, 8.84], [3.42, 7.83, 8.86], [4.54, 5.44, 9.53], [5.12, 9.61, 9.54], [4.84, 7.52, 10.35], [3.22, 5.02, 10.39], [3.09, 6.38, 11.24], [1.07, 8.67, 11.24], [3.83, 8.67, 11.83], [5.84, 6.38, 11.83], [2.08, 7.52, 12.7], [5.98, 5.02, 12.7], [2.39, 9.59, 13.55], [1.77, 5.46, 13.55], [6.14, 7.96, 14.16], [3.53, 7.08, 14.16], [3.22, 5.02, 15.01], [4.84, 7.52, 15.01], [4.7, 8.89, 15.87], [4.98, 6.15, 15.87], [2.22, 6.15, 16.48], [1.94, 8.89, 16.48], [5.98, 5.02, 17.33], [2.08, 7.52, 17.33], [0.78, 7.08, 18.19], [3.38, 7.96, 18.19], [4.53, 5.46, 18.79], [5.15, 9.59, 18.79], [4.84, 7.52, 19.65], [3.22, 5.02, 19.65], [3.09, 6.36, 20.55], [1.08, 8.67, 20.54], [3.82, 8.62, 21.18], [5.87, 6.42, 21.14], [2.09, 7.52, 22.07], [0.48, 5.03, 21.96], [2.36, 9.6, 22.87], [1.75, 5.48, 22.88], [6.16, 8.04, 23.56], [3.66, 6.95, 23.67], [3.27, 4.85, 24.26], [4.92, 7.57, 24.55], [4.51, 9.0, 25.22], [5.54, 6.57, 25.67], [3.51, 8.84, 46.77], [0.47, 0.93, 46.77], [4.98, 7.39, 45.81], [2.46, 9.9, 45.7], [1.11, 8.66, 44.93], [2.87, 1.1, 44.93], [5.63, 1.05, 44.14], [3.87, 8.71, 44.13], [5.22, 9.9, 43.4], [2.23, 7.39, 43.11], [3.52, 1.1, 42.25], [5.98, 8.66, 42.25], [3.2, 8.66, 41.4], [0.79, 1.1, 41.41], [4.98, 7.39, 40.56], [2.46, 9.9, 40.21], [1.11, 8.71, 39.44], [2.88, 1.06, 39.44], [5.63, 1.06, 38.82], [3.87, 8.7, 38.82], [5.22, 9.9, 38.05], [2.23, 7.39, 37.7], [3.55, 1.1, 36.86], [5.95, 8.66, 36.85], [3.2, 8.66, 35.98], [0.79, 1.1, 35.98], [4.98, 7.39, 35.14], [2.46, 9.9, 34.79], [1.11, 8.71, 34.02], [2.88, 1.06, 34.02], [5.63, 1.06, 33.4], [3.87, 8.7, 33.4], [5.22, 9.9, 32.63], [2.23, 7.39, 32.28], [3.55, 1.1, 31.43], [5.95, 8.66, 31.43], [3.13, 8.64, 30.52], [0.85, 1.1, 30.56], [4.93, 7.4, 29.76], [2.44, 9.9, 29.32], [0.96, 8.73, 28.66], [3.0, 1.0, 28.6], [0.23, 1.05, 28.05], [3.76, 8.72, 27.86], [5.21, 9.89, 27.14], [1.93, 7.4, 27.01], [4.0, 1.29, 26.04], [1.24, 9.25, 26.1], [3.04, 3.82, 46.77], [0.94, 5.95, 46.77], [4.51, 2.38, 45.81], [1.99, 4.89, 45.7], [0.65, 3.65, 44.93], [3.34, 6.12, 44.93], [6.09, 6.07, 44.14], [3.4, 3.7, 44.13], [4.75, 4.88, 43.4], [1.76, 2.37, 43.11], [3.98, 6.12, 42.25], [5.51, 3.65, 42.25], [2.73, 3.65, 41.4], [1.26, 6.12, 41.41], [4.51, 2.37, 40.56], [1.99, 4.88, 40.21], [0.64, 3.69, 39.44], [3.35, 6.07, 39.44], [6.1, 6.08, 38.82], [3.4, 3.69, 38.82], [4.75, 4.88, 38.05], [1.76, 2.37, 37.7], [4.01, 6.12, 36.86], [5.49, 3.65, 36.85], [2.73, 3.65, 35.98], [1.26, 6.12, 35.98], [4.51, 2.37, 35.14], [1.99, 4.88, 34.79], [0.64, 3.69, 34.02], [3.35, 6.07, 34.02], [6.1, 6.08, 33.4], [3.4, 3.69, 33.4], [4.75, 4.88, 32.63], [1.76, 2.37, 32.28], [4.01, 6.12, 31.43], [5.49, 3.65, 31.43], [2.7, 3.64, 30.54], [1.25, 6.09, 30.59], [4.57, 2.39, 29.7], [1.96, 4.87, 29.36], [0.69, 3.68, 28.46], [3.27, 6.13, 28.59], [5.96, 6.06, 28.1], [3.45, 3.75, 28.02], [4.55, 5.1, 27.07], [1.91, 2.32, 27.06], [3.09, 5.85, 26.04], [4.65, 3.99, 25.6]], "largest_force_eV_per_A": 0.046}, "run_times": ["structure search with the learned potential PET-MAD and D3 (192 atoms): 767 s on 16 vCPUs (Intel Xeon).", "r²SCAN+rVV10 potentials and edges of a bulk crystal in our DFT code (12 atoms): 7 s on 16 vCPUs (AMD EPYC).", "HSE06 band edges of a bulk crystal in our DFT code (12 atoms): 29 s on 16 vCPUs (Intel Xeon).", "r²SCAN+rVV10 potentials and edges of a bulk crystal in our DFT code (12 atoms): 5 s on 16 vCPUs (AMD EPYC).", "HSE06 band edges of a bulk crystal in our DFT code (12 atoms): 31 s on 16 vCPUs (AMD EPYC).", "r²SCAN+rVV10 relaxation of a slab in our DFT code, 2 runs (96 to 192 atoms): 232 to 2,283 s each on 16 vCPUs (AMD EPYC).", "r²SCAN+rVV10 single point of a slab in our DFT code, 2 runs (96 to 192 atoms): 57 to 462 s each on 16 vCPUs (AMD EPYC).", "r²SCAN+rVV10 relaxation of a slab in our DFT code (96 atoms): 96 s on 16 vCPUs (AMD EPYC).", "r²SCAN+rVV10 single point of a slab in our DFT code (96 atoms): 33 s on 16 vCPUs (AMD EPYC)."]}